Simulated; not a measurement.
{"material": "I-42d ZnSiAs₂(110) on I-4 BPO₄(100)", "family": "junctions of semiconductors and insulators", "design": {"substrate": "BPO4", "film": "ZnSiAs2", "fit": 1}, "method": "One abrupt interface between two stoichiometric slabs in vacuum, at 0 K, with the film strained to the substrate. Indices are on the axes of each space group's standard setting. Each crystal was relaxed beforehand in r²SCAN+rVV10 in VASP. The learned potential PET-MAD ranked its faces and endings, and with D3 chose the arrangement, and but for magnetic metals and some other magnets set the film's thinning and inner displacements and each slab's far face, which DFT holds as they are. r²SCAN+rVV10 in our DFT code (PAW, 480 eV, dipole correction) relaxed up to 6 Å on each side of the interface, and the same atoms of each slab alone, for up to three pairs of endings. The values are those of the pair with the highest work of separation less the cost of its two cuts, which is the potential's less what the bare slabs gain in DFT. That pair's bare substrate is then looked up in a table, made once beforehand, of the slabs that this library's calculations relaxed for the same cut of that face. The lowest in the same cell and on the same k-mesh is taken, unless one on another mesh, or in a smaller cell that tiles this one, is clearly lower. Any with more paired anions is passed over. Here that gives none that is over 0.05 J/m² lower than the search's own. The bare film is the search's own, and may not be its lowest. The film is then joined to the relaxed bare substrate again, as it is wherever under 0.5 J/m² of work is left. On that build the new cell ends 0.23 J/m² below the first, so it's reported, and its positions from the learned potential are that placing's. The single points of both bare slabs are then that build's too, as are the bulk runs that line the slabs up. HSE06's edges are from an earlier build, and keep the places that they have there against the middle of r²SCAN+rVV10's gap. Band edges are those of the unstrained bulk crystals in HSE06, plus any spin–orbit shift, lined up by the atoms' potentials in each slab's middle, and followed to the interface along any field there. The spin–orbit shifts of ZnSiAs₂ are from r²SCAN in VASP.", "check_against_measurements": {"summary": "The valence offsets were compared with published measurements on 103 pairs, whatever face was measured, and the conduction offsets on 40, many of them derived from measured gaps. They were 0.91 and 0.93 eV off (root mean square). Half of the valence offsets were within 0.38 eV, but 19 missed by over 1 eV, and the worst by 3.9 eV. Sorted afterwards, those with a face that is said to be made neutral by a partly filled plane, or with a warning of a field, did no better than predicting no change, and those with a gap of over 6 eV were about 1.2 eV off. The work and the dipole are unchecked. About a fifth of the library was added after this comparison: most of its magnets, ordered alloys and semimetals, every crystal of over 24 atoms, and those with Pr, Nd or a noble gas.", "properties": {"valence offset": {"bar": "missed, with a mean error in a change of 0.92 eV, against a bar of 0.35 and 1.76 for predicting no change", "least_change_taken_as_resolved": "0.95 eV"}, "conduction offset": {"bar": "missed, with a mean error in a change of 0.70 eV, against a bar of 0.35 and 1.42 for predicting no change", "least_change_taken_as_resolved": "0.95 eV"}}}, "known_limit": "Our DFT code often warns that a k-mesh, which is shifted off Γ, lacks the crystal's symmetry. For 107 bulk crystals with that warning, the HSE06 gaps were within 0.1 eV of VASP's. Its effect on the slabs is untested.", "warnings": ["Nothing tests how far the two crystals would react in time, or whether this interface could be grown. Other faces, endings or oxygen contents can give very different values."], "caution": "Some of these results are doubtful; see the notes after them.", "substrate": {"formula": "BPO4", "space_group": "I-4", "lattice_lengths_A": [4.308, 4.308, 6.648], "face": "(100)", "cells_in_the_ending": 1, "outer_planes_before_relaxing": "O, O at 0.5 Å, BP at 1.1 Å, O at 1.7 Å (the cut goes through a plane of O₂, and leaves it partly filled, with O)", "on_the_relaxed_bare_face": "each element's outermost atom lies at a depth of 0.0 Å for O, 1.0 Å for P and 1.5 Å for B", "hse06_gap_eV": 9.64, "r2scan_rvv10_gap_without_spin_orbit_coupling_eV": 8.28, "spin_orbit_coupling_included": false, "bare_ionisation_energy_eV": 11.64, "bare_electron_affinity_eV": 2.0}, "film": {"formula": "ZnSiAs2", "space_group": "I-42d", "lattice_lengths_A": [5.592, 5.592, 10.902], "face": "(110)", "cells_in_the_ending": 1, "outer_planes_before_relaxing": "ZnSiAs₂, ZnSiAs₂ at 2.0 Å", "on_the_relaxed_bare_face": "each element's outermost atom lies at a depth of 0.0 Å for As, 0.8 Å for Zn and 0.9 Å for Si", "note": "The lattice lengths are the unstrained crystal's, and the bare levels the strained film's.", "hse06_gap_eV": 1.69, "r2scan_rvv10_gap_without_spin_orbit_coupling_eV": 1.37, "spin_orbit_coupling_included": true, "bare_ionisation_energy_eV": 5.33, "bare_electron_affinity_eV": 3.63}, "fit": "2 cells of ZnSiAs₂(110) on 3 of BPO₄(100), in 85.9 Å² and 258 atoms; the film is strained by +4.0% and −4.2% in the plane and +0.4% along its normal", "values": {"valence_offset_eV": 6.4, "conduction_offset_eV": -1.54, "work_of_separation_J_per_m2": 0.17, "shortest_distance_across_A": 3.03, "interface_dipole_eV": 0.09, "alignment": "straddling (type I), with the lower conduction edge in ZnSiAs₂ and the higher valence edge in ZnSiAs₂"}, "standard_errors": {}, "definitions": {"valence_offset_eV": "The film's valence edge less the substrate's.", "conduction_offset_eV": "The film's conduction edge less the substrate's.", "work_of_separation_J_per_m2": "The energy to part the interface into two relaxed slabs, with the film still strained.", "shortest_distance_across_A": "The shortest distance between an atom of the substrate and one of the film.", "interface_dipole_eV": "How far joining raises the film's levels against the substrate's, from where a common vacuum level puts them."}, "search": ["the learned potential PET-MAD, with D3's dispersion, relaxed 32 placings, and has a work of separation of 0.35 J/m² for the first joined cell, against its own bare slabs", "BPO₄ ends, before relaxing and in one cell of its face, in O, O at 0.5 Å, BP at 1.1 Å, O at 1.7 Å (the cut goes through a plane of O₂, and leaves it partly filled, with O)", "ZnSiAs₂ ends, before relaxing and in one cell of its face, in ZnSiAs₂, ZnSiAs₂ at 2.0 Å"], "other_endings": [], "bonding": "shortest distance across 3.03 Å (Zn–O, the film's atom first); contacts within 1.17 times their covalent radii and 0.7 Å of both atoms' shortest: none", "structure": {"cell_A": [[4.308, 6.648, 0.0], [-8.617, 6.648, 0.0], [0.0, 0.0, 57.6]], "symbols": "O O B P O O O O B P O O O O B P O O O O B P O O O O B P O O O O B P O O O O B P O O O O B P O O O O B P O O O O B P O O O O B P O O O O B P O O O O B P O O O O B P O O O O B P O O O O B P O O O O B P O O O O B P O O O O B P O O O O B P O O O O B P O O O O B P O O O O B P O O O O B P O O O O B P O O O O B P O O O O B P O O As Zn Si As As Zn Si As As Zn Si As As Zn Si As As Zn Si As As Zn Si As As Zn Si As As Zn Si As As Zn Si As As Zn Si As As Zn Si As As Zn Si As As Zn Si As As Zn Si As As Zn Si As As Zn Si As As Zn Si As As Zn Si As As Zn Si As As Zn Si As As Zn Si As As Zn Si As As Zn Si As As Zn Si As", "substrate_atoms": 162, "positions_from_the_learned_potential_A": [[-1.54, 9.22, 6.54], [-3.38, 7.53, 7.14], [-4.22, 6.93, 8.03], [-2.15, 8.42, 7.57], [-1.19, 7.3, 8.23], [-3.72, 12.5, 8.76], [-2.75, 9.12, 8.84], [-1.12, 10.79, 9.25], [-2.16, 9.95, 9.84], [-4.33, 11.62, 9.89], [-3.2, 10.79, 10.47], [-1.53, 9.15, 10.92], [-4.93, 5.83, 11.0], [-3.27, 7.46, 11.42], [-4.31, 6.65, 12.04], [-2.15, 8.31, 12.03], [-1.04, 7.47, 12.66], [-3.69, 12.48, 13.08], [-2.77, 9.15, 13.16], [-1.11, 10.79, 13.58], [-2.15, 9.97, 14.2], [-4.31, 11.63, 14.2], [-3.2, 10.79, 14.82], [-1.53, 9.15, 15.24], [-4.93, 5.83, 15.31], [-3.27, 7.47, 15.73], [-4.31, 6.65, 16.35], [-2.15, 8.31, 16.35], [-1.04, 7.47, 16.97], [-3.69, 12.48, 17.39], [-2.77, 9.15, 17.46], [-1.11, 10.79, 17.89], [-2.15, 9.97, 18.5], [-4.31, 11.63, 18.5], [-3.2, 10.79, 19.12], [-1.53, 9.15, 19.55], [-4.93, 5.83, 19.62], [-3.27, 7.47, 20.04], [-4.31, 6.65, 20.66], [-2.16, 8.32, 20.67], [-1.04, 7.47, 21.28], [-3.68, 12.48, 21.7], [-2.78, 9.16, 21.78], [-1.11, 10.79, 22.22], [-2.15, 9.95, 22.86], [-4.29, 11.62, 22.81], [-3.19, 10.79, 23.45], [-1.55, 9.11, 23.85], [-4.9, 5.85, 23.94], [-3.1, 7.28, 24.45], [-4.39, 6.92, 24.68], [-2.16, 8.41, 25.12], [-0.92, 7.54, 25.55], [-2.78, 9.21, 26.14], [-5.85, 9.22, 6.54], [-7.69, 7.53, 7.14], [0.09, 0.28, 8.03], [-6.46, 8.42, 7.57], [-5.5, 7.3, 8.23], [0.59, 5.86, 8.76], [1.56, 2.47, 8.84], [-5.43, 10.79, 9.25], [-6.47, 9.95, 9.84], [-0.02, 4.97, 9.89], [1.11, 4.14, 10.47], [-5.84, 9.15, 10.92], [3.69, 5.83, 11.0], [-7.58, 7.46, 11.42], [4.31, 6.65, 12.04], [-6.46, 8.31, 12.03], [-5.35, 7.47, 12.66], [0.62, 5.83, 13.08], [1.53, 2.51, 13.16], [-5.42, 10.79, 13.58], [-6.46, 9.97, 14.2], [0.0, 4.99, 14.2], [1.11, 4.14, 14.82], [-5.84, 9.15, 15.24], [3.69, 5.83, 15.31], [-7.58, 7.47, 15.73], [0.0, 0.0, 16.35], [-6.46, 8.31, 16.35], [-5.35, 7.47, 16.97], [0.62, 5.83, 17.39], [1.53, 2.51, 17.46], [-5.42, 10.79, 17.89], [-6.46, 9.97, 18.5], [0.0, 4.99, 18.5], [1.11, 4.14, 19.12], [-5.84, 9.15, 19.55], [3.69, 5.83, 19.62], [-7.58, 7.47, 20.04], [-0.0, 0.0, 20.66], [-6.46, 8.32, 20.67], [-5.35, 7.47, 21.28], [0.62, 5.83, 21.7], [1.53, 2.51, 21.78], [-5.42, 10.79, 22.22], [-6.46, 9.95, 22.86], [0.02, 4.97, 22.81], [1.12, 4.15, 23.45], [-5.86, 9.11, 23.85], [3.72, 5.85, 23.94], [-7.41, 7.28, 24.45], [-0.08, 0.27, 24.67], [-6.47, 8.41, 25.12], [-5.22, 7.54, 25.55], [1.53, 2.56, 26.14], [-1.54, 2.58, 6.54], [0.93, 7.53, 7.14], [0.09, 6.93, 8.03], [-2.15, 1.77, 7.57], [3.11, 7.3, 8.23], [-3.72, 5.86, 8.76], [-2.75, 2.47, 8.84], [-1.12, 4.14, 9.25], [-2.16, 3.3, 9.84], [-4.33, 4.97, 9.89], [-3.2, 4.14, 10.47], [-1.53, 2.51, 10.92], [-0.62, 5.83, 11.0], [1.04, 7.46, 11.42], [-0.0, 6.65, 12.04], [-2.15, 1.67, 12.03], [-1.04, 0.82, 12.66], [-3.69, 5.83, 13.08], [-2.77, 2.51, 13.16], [-1.11, 4.14, 13.58], [-2.15, 3.32, 14.2], [-4.31, 4.99, 14.2], [-3.2, 4.14, 14.82], [-1.53, 2.51, 15.24], [-0.62, 5.83, 15.31], [1.04, 7.47, 15.73], [-0.0, 6.65, 16.35], [2.15, 8.31, 16.35], [-1.04, 0.82, 16.97], [-3.69, 5.83, 17.39], [-2.77, 2.51, 17.46], [-1.11, 4.14, 17.89], [-2.15, 3.32, 18.5], [-4.31, 4.99, 18.5], [-3.2, 4.14, 19.12], [-1.53, 2.51, 19.55], [-0.62, 5.83, 19.62], [1.04, 7.47, 20.04], [-0.0, 6.65, 20.66], [-2.16, 1.67, 20.67], [-1.04, 0.82, 21.28], [-3.68, 5.83, 21.7], [-2.78, 2.51, 21.78], [-1.11, 4.14, 22.22], [-2.15, 3.3, 22.86], [-4.29, 4.97, 22.81], [-3.19, 4.15, 23.45], [-1.55, 2.47, 23.85], [-0.59, 5.85, 23.94], [1.21, 7.28, 24.45], [-0.08, 6.92, 24.68], [-2.16, 1.76, 25.12], [-0.92, 0.89, 25.55], [-2.78, 2.56, 26.14], [-1.99, 11.08, 51.06], [0.06, 2.15, 50.25], [2.01, 5.35, 50.18], [2.23, 7.65, 50.74], [-5.07, 10.98, 48.73], [-2.79, 11.84, 48.8], [1.39, 8.56, 48.71], [-7.23, 7.68, 48.59], [2.45, 7.72, 46.74], [2.51, 5.24, 46.68], [0.32, 1.88, 46.67], [-1.87, 10.94, 46.67], [-7.26, 7.62, 44.76], [1.42, 8.55, 44.71], [-2.89, 11.85, 44.72], [-5.06, 11.03, 44.66], [-1.83, 11.03, 42.78], [0.35, 1.9, 42.73], [2.49, 5.21, 42.72], [2.43, 7.62, 42.68], [-5.11, 10.94, 40.79], [-2.89, 11.87, 40.74], [1.42, 8.53, 40.75], [-7.21, 7.71, 40.69], [2.48, 7.71, 38.81], [2.5, 5.22, 38.76], [0.34, 1.88, 38.75], [-1.87, 10.94, 38.71], [-7.26, 7.62, 36.82], [1.42, 8.55, 36.77], [-2.89, 11.85, 36.78], [-5.06, 11.03, 36.72], [-1.83, 11.03, 34.84], [0.35, 1.9, 34.79], [2.49, 5.21, 34.78], [2.43, 7.62, 34.74], [-5.11, 10.93, 32.83], [-2.88, 11.9, 32.82], [1.4, 8.52, 32.83], [-7.25, 7.73, 32.75], [2.45, 7.69, 30.9], [2.6, 5.21, 30.7], [0.31, 1.9, 30.78], [-1.83, 10.96, 30.76], [-7.47, 7.64, 28.75], [-5.36, 8.82, 29.24], [-3.36, 11.98, 29.32], [-5.23, 11.11, 28.44], [0.16, 4.43, 51.06], [-2.1, 8.8, 50.25], [-4.46, 5.35, 50.18], [-4.24, 7.65, 50.74], [-2.92, 4.33, 48.73], [-0.64, 5.19, 48.8], [-5.07, 8.56, 48.71], [-0.76, 7.68, 48.59], [-4.02, 7.72, 46.74], [-3.95, 5.24, 46.68], [-1.83, 8.52, 46.67], [0.28, 4.29, 46.67], [-0.8, 7.62, 44.76], [-5.04, 8.55, 44.71], [-0.74, 5.21, 44.72], [-2.91, 4.38, 44.66], [0.32, 4.38, 42.78], [-1.81, 8.55, 42.73], [-3.97, 5.21, 42.72], [-4.03, 7.62, 42.68], [-2.95, 4.29, 40.79], [-0.73, 5.22, 40.74], [-5.04, 8.53, 40.75], [-0.75, 7.71, 40.69], [-3.98, 7.71, 38.81], [-3.96, 5.22, 38.76], [-1.82, 8.53, 38.75], [0.28, 4.29, 38.71], [-0.8, 7.62, 36.82], [-5.04, 8.55, 36.77], [-0.74, 5.21, 36.78], [-2.91, 4.38, 36.72], [0.32, 4.38, 34.84], [-1.81, 8.55, 34.79], [-3.97, 5.21, 34.78], [-4.03, 7.62, 34.74], [-2.95, 4.28, 32.83], [-0.72, 5.25, 32.82], [-5.06, 8.52, 32.83], [-0.78, 7.73, 32.75], [-4.01, 7.69, 30.9], [-3.86, 5.21, 30.7], [-1.84, 8.54, 30.78], [0.32, 4.31, 30.76], [-1.01, 7.64, 28.75], [1.11, 8.82, 29.24], [-1.2, 5.34, 29.32], [-3.07, 4.46, 28.44]], "relaxed_positions_A": [[-1.54, 9.22, 6.54], [-3.38, 7.53, 7.14], [-4.22, 6.93, 8.03], [-2.15, 8.42, 7.57], [-1.19, 7.3, 8.23], [-3.72, 12.5, 8.76], [-2.75, 9.12, 8.84], [-1.12, 10.79, 9.25], [-2.16, 9.95, 9.84], [-4.33, 11.62, 9.89], [-3.2, 10.79, 10.47], [-1.53, 9.15, 10.92], [-4.93, 5.83, 11.0], [-3.27, 7.46, 11.42], [-4.31, 6.65, 12.04], [-2.15, 8.31, 12.03], [-1.04, 7.47, 12.66], [-3.69, 12.48, 13.08], [-2.77, 9.15, 13.16], [-1.11, 10.79, 13.58], [-2.15, 9.97, 14.2], [-4.31, 11.63, 14.2], [-3.2, 10.79, 14.82], [-1.53, 9.15, 15.24], [-4.93, 5.83, 15.31], [-3.27, 7.47, 15.73], [-4.31, 6.65, 16.35], [-2.15, 8.31, 16.35], [-1.04, 7.47, 16.97], [-3.69, 12.48, 17.39], [-2.77, 9.15, 17.46], [-1.11, 10.79, 17.89], [-2.15, 9.97, 18.5], [-4.31, 11.63, 18.5], [-3.2, 10.79, 19.12], [-1.53, 9.15, 19.55], [-4.93, 5.83, 19.62], [-3.27, 7.47, 20.04], [-4.31, 6.65, 20.66], [-2.16, 8.32, 20.67], [-1.04, 7.47, 21.29], [-3.68, 12.48, 21.7], [-2.78, 9.16, 21.77], [-1.11, 10.8, 22.23], [-2.15, 9.95, 22.85], [-4.28, 11.62, 22.81], [-3.19, 10.79, 23.45], [-1.55, 9.11, 23.84], [-4.89, 5.86, 23.96], [-3.09, 7.27, 24.47], [-4.38, 6.92, 24.7], [-2.14, 8.41, 25.11], [-0.89, 7.54, 25.53], [-2.76, 9.23, 26.13], [-5.85, 9.22, 6.54], [-7.69, 7.53, 7.14], [0.09, 0.28, 8.03], [-6.46, 8.42, 7.57], [-5.5, 7.3, 8.23], [0.59, 5.86, 8.76], [1.56, 2.47, 8.84], [-5.43, 10.79, 9.25], [-6.47, 9.95, 9.84], [-0.02, 4.97, 9.89], [1.11, 4.14, 10.47], [-5.84, 9.15, 10.92], [3.69, 5.83, 11.0], [-7.58, 7.46, 11.42], [4.31, 6.65, 12.04], [-6.46, 8.31, 12.03], [-5.35, 7.47, 12.66], [0.62, 5.83, 13.08], [1.53, 2.51, 13.16], [-5.42, 10.79, 13.58], [-6.46, 9.97, 14.2], [0.0, 4.99, 14.2], [1.11, 4.14, 14.82], [-5.84, 9.15, 15.24], [3.69, 5.83, 15.31], [-7.58, 7.47, 15.73], [0.0, 0.0, 16.35], [-6.46, 8.31, 16.35], [-5.35, 7.47, 16.97], [0.62, 5.83, 17.39], [1.53, 2.51, 17.46], [-5.42, 10.79, 17.89], [-6.46, 9.97, 18.5], [0.0, 4.99, 18.5], [1.11, 4.14, 19.12], [-5.84, 9.15, 19.55], [3.69, 5.83, 19.62], [-7.58, 7.47, 20.04], [0.0, 0.0, 20.66], [-6.46, 8.32, 20.66], [-5.35, 7.47, 21.28], [0.62, 5.82, 21.7], [1.52, 2.52, 21.77], [-5.42, 10.8, 22.21], [-6.45, 9.95, 22.84], [0.02, 4.96, 22.81], [1.13, 4.14, 23.45], [-5.84, 9.09, 23.81], [3.73, 5.84, 23.95], [-7.39, 7.27, 24.46], [-0.06, 0.25, 24.69], [-6.45, 8.42, 25.09], [-5.22, 7.56, 25.56], [1.53, 2.63, 26.07], [-1.54, 2.58, 6.54], [0.93, 7.53, 7.14], [0.09, 6.93, 8.03], [-2.15, 1.77, 7.57], [3.11, 7.3, 8.23], [-3.72, 5.86, 8.76], [-2.75, 2.47, 8.84], [-1.12, 4.14, 9.25], [-2.16, 3.3, 9.84], [-4.33, 4.97, 9.89], [-3.2, 4.14, 10.47], [-1.53, 2.51, 10.92], [-0.62, 5.83, 11.0], [1.04, 7.46, 11.42], [-0.0, 6.65, 12.04], [-2.15, 1.67, 12.03], [-1.04, 0.82, 12.66], [-3.69, 5.83, 13.08], [-2.77, 2.51, 13.16], [-1.11, 4.14, 13.58], [-2.15, 3.32, 14.2], [-4.31, 4.99, 14.2], [-3.2, 4.14, 14.82], [-1.53, 2.51, 15.24], [-0.62, 5.83, 15.31], [1.04, 7.47, 15.73], [0.0, 6.65, 16.35], [2.15, 8.31, 16.35], [-1.04, 0.82, 16.97], [-3.69, 5.83, 17.39], [-2.77, 2.51, 17.46], [-1.11, 4.14, 17.89], [-2.15, 3.32, 18.5], [-4.31, 4.99, 18.5], [-3.2, 4.14, 19.12], [-1.53, 2.51, 19.55], [-0.62, 5.83, 19.62], [1.04, 7.47, 20.04], [-0.0, 6.65, 20.66], [-2.16, 1.67, 20.67], [-1.04, 0.82, 21.29], [-3.68, 5.84, 21.71], [-2.78, 2.5, 21.79], [-1.11, 4.12, 22.23], [-2.16, 3.29, 22.86], [-4.29, 4.98, 22.82], [-3.19, 4.15, 23.46], [-1.57, 2.46, 23.87], [-0.59, 5.83, 23.94], [1.23, 7.23, 24.44], [-0.07, 6.9, 24.66], [-2.15, 1.72, 25.12], [-0.9, 0.88, 25.55], [-2.8, 2.47, 26.17], [-1.99, 11.1, 51.05], [0.06, 2.17, 50.24], [2.01, 5.37, 50.17], [2.23, 7.66, 50.73], [-5.07, 11.0, 48.72], [-2.79, 11.85, 48.79], [1.39, 8.57, 48.7], [-7.23, 7.7, 48.58], [2.45, 7.74, 46.72], [2.51, 5.26, 46.66], [0.32, 1.89, 46.66], [-1.87, 10.96, 46.65], [-7.26, 7.63, 44.75], [1.42, 8.56, 44.69], [-2.89, 11.87, 44.71], [-5.06, 11.05, 44.64], [-1.83, 11.05, 42.76], [0.34, 1.91, 42.71], [2.49, 5.22, 42.71], [2.43, 7.63, 42.67], [-5.11, 10.96, 40.78], [-2.89, 11.89, 40.72], [1.42, 8.55, 40.74], [-7.21, 7.72, 40.67], [2.48, 7.72, 38.79], [2.5, 5.24, 38.74], [0.34, 1.9, 38.74], [-1.87, 10.96, 38.7], [-7.26, 7.63, 36.81], [1.42, 8.56, 36.76], [-2.89, 11.87, 36.77], [-5.06, 11.05, 36.71], [-1.83, 11.05, 34.83], [0.34, 1.91, 34.77], [2.49, 5.22, 34.77], [2.43, 7.63, 34.73], [-5.12, 10.96, 32.81], [-2.88, 11.92, 32.8], [1.4, 8.54, 32.81], [-7.25, 7.74, 32.74], [2.44, 7.73, 30.84], [2.59, 5.24, 30.67], [0.31, 1.9, 30.76], [-1.82, 10.96, 30.77], [-7.46, 7.61, 28.75], [-5.36, 8.83, 29.19], [-3.35, 11.97, 29.32], [-5.21, 11.12, 28.4], [0.16, 4.45, 51.05], [-2.1, 8.82, 50.24], [-4.46, 5.37, 50.17], [-4.24, 7.66, 50.73], [-2.92, 4.35, 48.72], [-0.64, 5.21, 48.79], [-5.07, 8.57, 48.7], [-0.76, 7.7, 48.58], [-4.02, 7.74, 46.72], [-3.95, 5.26, 46.66], [-1.83, 8.54, 46.66], [0.28, 4.31, 46.65], [-0.8, 7.63, 44.75], [-5.04, 8.56, 44.69], [-0.74, 5.22, 44.71], [-2.91, 4.4, 44.64], [0.32, 4.4, 42.76], [-1.81, 8.56, 42.71], [-3.97, 5.22, 42.71], [-4.03, 7.63, 42.67], [-2.95, 4.31, 40.78], [-0.73, 5.24, 40.72], [-5.04, 8.55, 40.74], [-0.75, 7.72, 40.67], [-3.98, 7.72, 38.79], [-3.96, 5.24, 38.74], [-1.82, 8.55, 38.74], [0.28, 4.31, 38.7], [-0.8, 7.63, 36.81], [-5.04, 8.56, 36.76], [-0.74, 5.22, 36.77], [-2.91, 4.4, 36.71], [0.32, 4.4, 34.83], [-1.81, 8.56, 34.77], [-3.97, 5.22, 34.77], [-4.03, 7.63, 34.73], [-2.95, 4.3, 32.82], [-0.72, 5.26, 32.8], [-5.07, 8.55, 32.82], [-0.78, 7.73, 32.75], [-4.02, 7.73, 30.88], [-3.87, 5.27, 30.72], [-1.84, 8.56, 30.79], [0.33, 4.31, 30.75], [-1.01, 7.66, 28.77], [1.11, 8.88, 29.16], [-1.2, 5.36, 29.33], [-3.09, 4.54, 28.45]], "largest_force_eV_per_A": 0.013}, "notes_on_the_results": {"warnings": ["BPO₄'s bare levels, and so the dipole, are those of its partly filled plane, and may be far from a real surface's. So may the line-up, where the crystals hardly bond.", "The comparison with measurements had each search's own bare slabs and joined cell, so it doesn't test a work that is found this way."]}, "run_times": ["structure search with the learned potential PET-MAD and D3 (258 atoms): 1,317 s on 16 vCPUs (AMD EPYC).", "r²SCAN+rVV10 potentials and edges of a bulk crystal in our DFT code, 2 runs (6 to 8 atoms): 7 to 8 s each on 16 vCPUs (AMD EPYC).", "HSE06 band edges of a bulk crystal in our DFT code, 2 runs (6 to 8 atoms): 7 to 18 s each on 16 vCPUs (AMD EPYC, Intel Xeon).", "r²SCAN+rVV10 relaxation of a slab in our DFT code, 4 runs (96 to 258 atoms): 86 to 2,411 s each on 16 vCPUs (AMD EPYC, Intel Xeon).", "r²SCAN+rVV10 single point of a slab in our DFT code, 3 runs (96 to 258 atoms): 66 to 684 s each on 16 vCPUs (Intel Xeon).", "r²SCAN+rVV10 single point of a slab in our DFT code, 3 runs (162 to 258 atoms): 282 to 588 s each on 16 vCPUs (Intel Xeon).", "r²SCAN+rVV10 single point of a slab in our DFT code (96 atoms): 83 s on 8 vCPUs (AMD EPYC).", "potentials and band edges of a bulk crystal in our DFT code, in r²SCAN+rVV10, 2 runs (6 to 8 atoms): 5 to 13 s each on 16 vCPUs (AMD EPYC, Intel Xeon).", "search of a film's placings with the learned potential PET-MAD and D3 (258 atoms): 136 s on 16 vCPUs (AMD EPYC).", "r²SCAN+rVV10 relaxation of a slab in our DFT code (258 atoms): 180 s on 32 vCPUs (Intel Xeon).", "HSE06 band edges of BPO₄, at listed points and over the zone, in our DFT code (6 atoms): 12 s on 16 vCPUs (Intel Xeon).", "HSE06 band edges of ZnSiAs₂, at listed points and over the zone, in our DFT code (8 atoms): 16 s on 16 vCPUs (AMD EPYC)."]}